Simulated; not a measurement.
{"series": "Substitutes for Fe, and its vacancy, at the 1/2⟨111⟩ screw dislocation in Fe", "what_changes": "the defect", "about": "These values are gathered from the members' own records, and the series may have further members that aren't given here. A pair of members is compared in the methods that have both. The methods disagree on it if two put it in opposite orders, each by more than any stated margin, and it's otherwise too close to tell if one is within that margin. Signs are counted likewise. A percentage is null where the mean size is within the margin. Agreement between methods doesn't show that they're right.", "quantities": [{"quantity": "the binding energy at the best place found, in eV (positive for attraction)", "methods_and_checks": ["Plane-wave PAW DFT, on periodic arrays of dislocations 1 to 4 nm apart. PBEsol relaxed the structures, or RPBE those of Fe, Co and Ni, and the other methods are single points. This kind of calculation narrowly missed its check against measurements. r²SCAN gave 9 of 13 bindings within a factor of 1.5 (median error 18%), while H in Al, N in Fe, O in Ta and Ag in Al were 36 to 70% too weak. Differences between like cases had 13 of 16 signs right, but a median error of 53%, where 50% was allowed. That covers only the hosts Al, Fe, Ni, Cu, Ag, Ta and W."], "members": [{"member": "vacancy", "note": "Its record lists doubts.", "RPBE": 0.44, "r²SCAN": 0.33}, {"member": "Si", "note": "Its record lists doubts.", "RPBE": 0.1, "r²SCAN": -0.03}, {"member": "P", "note": "Its record lists doubts.", "r²SCAN": 0.15}, {"member": "S", "note": "Its record lists doubts.", "RPBE": 0.53}, {"member": "Cr", "note": "Its record lists doubts.", "RPBE": -0.01, "r²SCAN": -0.05}, {"member": "Mn", "note": "Its record lists doubts.", "RPBE": 0.15, "r²SCAN": 0.02}, {"member": "Co", "note": "Its record lists doubts.", "RPBE": 0.01, "r²SCAN": -0.05}, {"member": "Ni", "note": "Its record lists doubts.", "RPBE": 0.12, "r²SCAN": -0.16}, {"member": "Cu", "note": "Its record lists doubts.", "RPBE": 0.3, "r²SCAN": 0.07}, {"member": "Ta", "note": "Its record lists doubts.", "RPBE": 0.07, "r²SCAN": 0.01}, {"member": "W", "note": "Its record lists doubts.", "RPBE": 0.02, "r²SCAN": -0.07}]}]}